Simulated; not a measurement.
{"title": "Diffusion of Cu through Ni₂Si, as an interstitial", "series": ["Cu in silicides, between the sites", "Guests in Ni₂Si, between the sites"], "method": "Plane-wave PAW DFT in our DFT code, in a neutral periodic cell of the ideal crystal, of fixed size, at 0 K, with no zero-point energy or spin–orbit coupling. The learned potential PET-OMat-S 1.0 proposed starting structures, and gives none of the values. r²SCAN relaxed them with quicker settings: a 2×2×2 k-mesh, a smearing of 0.2 eV, coarser grids, larger cores for a host's late metals, and plane waves that fade out around 390 eV. r²SCAN's energies are single points at those structures, on a 7×7×6 mesh (interpolated from a coarser one) with that cutoff at 510 eV and a search for lower electronic and magnetic states, and are extrapolated from a smearing of 0.1 eV to none. PBEsol, RPBE and optB86b-vdW gave single points on the coarse mesh, with spin only where r²SCAN has moments and with those structures stretched to each one's own lattice, and take r²SCAN's correction for the mesh.", "search": "The potential found 22 forms and tried 92 paths between them. r²SCAN then made 27 relaxations, screened the saddles that could matter by single points, and made 25 climbing-image elastic bands, from bent starts. No saddle's vibrations were calculated. The search lets the guest push out a host atom that stays near, but adds no other defect to the ideal crystal. This is diffusion through the perfect lattice, while in a real film grain boundaries are often much faster.", "definitions": "The migration barrier is the highest saddle of the lowest path found on which the guest can travel without end, over the defect's lowest form. The highest saddle over the guest's own element is the solution energy plus the barrier. The guest comes from face-centred cubic Cu. A relaxation volume is by how much the defect would swell the crystal at a fixed shape (which the bulk modulus also assumes), and directions are on the conventional cell's three axes.", "known_errors": "Interstitials' barriers in compounds haven't been checked against measurements. In tests, a final mesh 1.6 times as dense moved 9 barriers by 0.01 eV on average (0.4% of their size, and 0.03 eV at most), and 21 vacancies' formation energies by 0.03 eV on average (1.4% of their size, and 0.13 eV at most). Cells of twice the size moved 14 barriers by 0.09 eV on average (3.0% of their size, and 0.39 eV at most), and 12 vacancies' formation energies by 0.07 eV on average (2.3% of their size, and 0.29 eV at most). VASP in our DFT code's place moved 7 barriers by 0.01 eV on average (0.3% of their size, and 0.02 eV at most), and 4 vacancies' formation energies by 0.01 eV on average (0.3% of their size, and 0.02 eV at most). The search can miss a lower path or form. Of 53 routes that a test searched again, twice as hard and with other potentials, 4 ended with a saddle or a resting form over 0.1 eV lower, and 2 with one that much higher, by up to 23% of the barrier. ", "host": {"name": "Ni₂Si", "structure": "Co₂Si type", "space_group": "Pnma (62)", "r²SCAN lattice constants, Å": [4.93, 3.698, 7.01], "r²SCAN bulk modulus, GPa": 219, "supercell": "96 sites, at least 10.19 Å from their images", "formation energy, eV per atom": {"r²SCAN": -0.53, "PBEsol": -0.62, "RPBE": -0.51, "optB86b-vdW": -0.54}, "r²SCAN mean Bader charges, e": {"Ni": -0.28, "Si": 0.56}, "r²SCAN chemical potentials, in eV from the pure elements'": {"Ni-rich": {"Ni": 0.0, "Si": -1.58}, "Si-rich": {"Ni": -0.79, "Si": 0.0}}}, "values": {"migration barrier, eV": {"r²SCAN": 0.43, "PBEsol": 0.48, "RPBE": 0.35, "optB86b-vdW": 0.39}, "solution energy, eV": {"r²SCAN": 3.74, "PBEsol": 3.72, "RPBE": 3.41, "optB86b-vdW": 3.53}, "highest saddle over the guest's own element, eV": {"r²SCAN": 4.17, "PBEsol": 4.2, "RPBE": 3.76, "optB86b-vdW": 3.92}, "directions": "That barrier is for travel along [0 1 0] or any equivalent.", "migration barrier in all three dimensions, eV": {"r²SCAN": 0.6, "PBEsol": 0.66, "RPBE": 0.5, "optB86b-vdW": 0.55}, "agreement": "r²SCAN, PBEsol, RPBE and optB86b-vdW put the migration barrier from 0.35 to 0.48 eV, a spread of 30% of r²SCAN's value."}, "rates": {"about": "Each is log₁₀ of a rate in s⁻¹, as ν exp(−E/kT) with that functional's energy. ν is 1.9 THz, the frequency in a sine-shaped well of the limiting hop's r²SCAN height, length and mass. That leaves out the entropy and the number of equivalent hops, which can add two or more decades, and an error of 0.1 eV is 0.75 decades at 400 °C.", "one interstitial's passages over the highest saddle": {"100 °C": {"r²SCAN": 6.4, "PBEsol": 5.8, "RPBE": 7.5, "optB86b-vdW": 7.1}, "400 °C": {"r²SCAN": 9.0, "PBEsol": 8.7, "RPBE": 9.6, "optB86b-vdW": 9.4}, "800 °C": {"r²SCAN": 10.2, "PBEsol": 10.0, "RPBE": 10.6, "optB86b-vdW": 10.5}}}, "the lowest form, in r²SCAN": {"form": "The guest lies off the sites, 0.9 Å from the nearest. Empty or shared site: Ni (0.9 Å from the guest). An atom of Ni (2.1 Å from the guest) lies off the sites, 2.05 Å from an atom of Si.", "guest's nearest atoms' distances, Å": {"Ni": [2.14, 2.22, 2.37, 2.37, 2.45, 2.51], "Si": [2.33, 2.33, 2.46, 2.78, 2.78]}, "guest's Bader charge, e": -0.07, "guest's Bader volume, Å³": 9.9, "guest's moment, μB": 0.0, "relaxation volume, Å³": 17.8, "atoms around the guest (x y z from it, Å)": "Ni 0.31 0.00 -2.12; Ni -1.05 0.00 1.95; Si -1.29 1.89 0.48; Si -1.29 -1.89 0.48; Ni 1.13 1.95 0.74; Ni 1.13 -1.95 0.74; Ni 2.42 0.00 -0.38; Si 1.50 0.00 1.95; Ni -2.50 0.00 -0.23; Si 1.34 1.85 -1.58; Si 1.34 -1.85 -1.58; Ni -1.44 1.78 -1.89; Ni -1.44 -1.78 -1.89"}, "the highest saddle, in r²SCAN": {"on a hop in which": "the guest moves 2.01 Å, an atom of Ni moves 1.67 Å, an atom of Ni moves 1.26 Å and an atom of Ni moves 1.02 Å", "guest's nearest atoms' distances, Å": {"Si": [2.1, 2.27, 2.54], "Ni": [2.14, 2.2, 2.24, 2.56, 2.68, 2.72]}, "guest's Bader charge, e": -0.35, "guest's Bader volume, Å³": 10.8, "guest's moment, μB": 0.0, "relaxation volume, Å³": 19.1, "atoms around the guest (x y z from it, Å)": "Si 1.90 -0.82 -0.37; Ni -1.77 -1.03 -0.62; Ni 0.07 1.59 1.52; Ni 0.93 1.31 -1.57; Si -1.21 -0.65 1.81; Si -1.50 1.05 -1.75; Ni 1.43 -0.65 2.02; Ni -2.39 1.11 0.49; Ni 0.00 -2.50 1.07; Ni 2.51 1.20 0.47; Ni 0.66 -2.49 -1.35; Ni -0.39 -0.70 -2.93; Ni -0.96 2.93 -0.57; Si 1.29 3.04 -0.12; Ni 2.15 -0.71 -2.58"}, "path": {"about": "Energies here are r²SCAN's with the quicker settings, over form A, which is the lowest with the final ones. These hops can be repeated without end, and each round advances the guest by 3.7 Å along [0 1 0] on average.", "forms": {"A": {"energy, eV": 0.0, "form": "The guest lies off the sites, 0.9 Å from the nearest. Empty or shared site: Ni (0.9 Å from the guest). An atom of Ni (2.1 Å from the guest) lies off the sites, 2.05 Å from an atom of Si."}, "B": {"energy, eV": 0.09, "form": "The guest is on a site of Ni, 0.51 Å from its centre. Empty or shared site: Ni (3.1 Å from the guest). An atom of Ni (2.3 Å from the guest) lies off the sites, 2.07 Å from an atom of Si. An atom of Ni (3.8 Å from the guest) lies off the sites, 2.14 Å from an atom of Ni."}}, "hops": [{"from": "A", "to": "B", "in which": "the guest moves 2.01 Å, an atom of Ni moves 1.67 Å, an atom of Ni moves 1.26 Å and an atom of Ni moves 1.02 Å", "top, eV": 0.43}, {"from": "B", "to": "A", "in which": "the guest moves 2.01 Å, an atom of Ni moves 1.67 Å, an atom of Ni moves 1.26 Å and an atom of Ni moves 1.02 Å", "top, eV": 0.43}]}, "run_times": ["r²SCAN relaxation of the perfect supercell, in our DFT code (96 atoms): 31 s on 16 vCPUs (AMD EPYC).", "r²SCAN single points at the full cutoff, on the fine mesh with a search for lower electronic states, and on the coarse mesh, in our DFT code, 8 runs (96 to 97 atoms): 29 to 52 s each on one H100.", "single points in PBEsol, RPBE, optB86b-vdW, in our DFT code, 2 runs (96 to 97 atoms): 16 to 50 s each on one H100.", "relaxations of a reference crystal or molecule in each functional, in our DFT code, 8 runs (1 to 12 atoms): 6 to 52 s each on 8 vCPUs (AMD EPYC).", "a search for forms and paths with the learned potential PET-OMat-S 1.0, which only proposes structures (97 atoms): 1,171 s on 8 vCPUs (Intel Xeon).", "a stretch of the search for the lowest path, which is many r²SCAN relaxations and elastic bands, in our DFT code (97 atoms): 406 s on one H100."]}